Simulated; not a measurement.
{"formula": "LaPtAl4Ge2", "space_group": "R-3m", "property": "Bader charges", "method": {"name": "r²SCAN, with Bader's analysis of the density", "program": "our DFT code", "known_error": "In our tests on over 100 crystals, our DFT code's and VASP's mean charges of an element differed by 0.01 e in the median, and by about 0.3 e at most, in perchlorates, where our DFT code's match a calculation with all the electrons."}, "notes": ["Sites are numbered by element in the order of the structure's list, and are given only where an element's atoms differ by 0.05 e or more.", "A Bader charge is not an oxidation state: in a salt it's usually smaller, and in an alloy it also counts how the atoms share the space.", "Our own script averages the atoms' charges, and gives any maximum of the density on a bond between two like atoms of a non-metal or metalloid to those atoms.", "Electrons between the atoms, as in an electride, count as an atom's unless the density has a maximum there.", "The values leave out spin–orbit coupling."], "structure": {"cell": {"a": 4.201, "c": 32.155}, "sites": [["La", "3a", 0, 0, 0], ["Pt", "3b", 0, 0, 0.5], ["Al", "6c", 0, 0, 0.19], ["Al", "6c", 0, 0, 0.4217], ["Ge", "6c", 0, 0, 0.2738]], "relaxed_in": "r²SCAN", "starting_structure": "a guess, made by putting other elements into another crystal's structure, and relaxing or resizing it with learned potentials"}, "values": {"mean_charges_e": {"La": 1.51, "Pt": -4.42, "Al": 1.86, "Ge": -2.27}, "charges_of_unlike_sites_e": {"Al1": 1.95, "Al2": 1.78}, "mean_basin_volumes_Å3": {"La": 23.1, "Pt": 39.9, "Al": 8.1, "Ge": 34.2}}, "ground_state": {"method": "r²SCAN", "program": "our DFT code", "energy_above_hull_meV_per_atom": 0, "magnetic_order": "none"}, "run_times": {"this_property": ["Our DFT code, r²SCAN single point with Bader charges (8 atoms, 675 k-points): 18 s on 4 vCPUs (AMD EPYC)."]}}